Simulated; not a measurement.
{"film": "amorphous InGaZnO₄ (cooled at 270 K/ps)", "defect": "an added H₂ molecule", "series": "H₂ molecules in amorphous InGaZnO₄ (cooled at 270 K/ps), from site to site", "method": "Plane-wave PAW DFT in our DFT code, at the one k-point (¼, ¼, ¼) and at the film's own fixed lattice. r²SCAN found the structures, with the middle of a smooth cutoff at 330 eV in the searches and then at 540 eV. HSE06, DD-PBE0 and HISS are single points at those structures, at 510 eV. DD-PBE0 has 1/ε∞ = 0.279 of exact exchange, by the film's calculated ε∞, and HISS is a double range-separated hybrid. An even number of electrons was relaxed without spin, and then tested for a lower magnetic state in r²SCAN, but in the hybrids only at saddles with a narrow gap. \"HSE06, relaxed\" is no single point, but has each structure converged again in HSE06. At each charge DFT relaxed starting structures about the site, and for a full shell that stayed there a learned potential proposed more. The lowest form at the site was taken, which needn't be the lowest in the cell. Where hops were searched, it then settled, step by step, into any lower minimum that it reaches with its electrons kept, either over less than 0.2 eV or, if that minimum is no hop away, by a way no higher than its lowest hop. Values are for the settled form unless they say otherwise. Only intact H₂ was searched, and a split pair may lie lower. Its turning is treated as a harmonic vibration, which is crude in a wide void. A hop moves an O or H by over 1.5 Å to another site, or changes what an H is bonded to. It keeps any trapped electrons at every minimum and saddle on its way, and in r²SCAN has a barrier back of at least 0.15 eV. Its barrier is r²SCAN's highest saddle over the start, with no zero-point energy or correction for images. Where it has several, those within 0.1 eV of that one were tested too, and some lower ones, as where its prefactor is large. Its rate adds the waiting time over any of them that lengthens the wait by a quarter or more in some method. An untested one may still be the slowest. A rate is along that one way, and counts no time in any minimum but the start. A hop's end may fall further. A single hop may be undone, so these aren't the activation energies of diffusion. Climbing-image nudged elastic bands (NEBs) ran towards the likeliest neighbouring minima. A saddle was sought at each hump, and any that converged was relaxed down both sides, until saddles, or NEBs with no hump, joined the two ends, or a few rounds had run. The lowest hops found are given, with each sort of end in turn. Rates are from harmonic transition-state theory with quantum modes and no thermal expansion, times Skodje and Truhlar's tunnelling factor for a parabolic barrier. A prefactor is one saddle's rate divided by exp(−barrier/kT), so it includes the zero-point energy, which the barrier leaves out. Every method's rate has r²SCAN's prefactor, in which any other mode within 15 cm⁻¹ of zero counts as 15. The modes are the whole cell's, at the lower cutoff. Structures and charges are r²SCAN's. In, Ga and Zn count as bonded to O within 2.65, 2.35 and 2.5 Å, and to H within 2.45, 2.2 and 2.25. A bond to O is broken or made if it passes that by 0.15 Å on both sides. Coordinates are in Å from the O, the vacant site, the H or the middle of two H.", "film's_making": "The film is modelled by 8 cubic, periodic and stoichiometric cells of 168 atoms, with no surface and no hydrogen of their own. A learned potential cooled each from a melt, at 270 K/ps from 1,900 to 700 K, at no pressure. r²SCAN relaxed the cells to zero pressure, though a cube keeps a shear stress of about 1 GPa, and aged them: it put a vacancy (neutral, and +2) or a proton at each O, or a hydride beside each metal atom, relaxed, undid that and relaxed again, and kept any form that was over 0.04 eV lower with no O–O or metal–metal bond. A wider search can still find lower ones. A sputtered or ALD film isn't made so, and its structure may differ.", "known_errors": "At 34 sites r²SCAN's search was repeated with twice the effort and another seed. Of their 50 lowest barriers, 37 stayed within 0.05 eV. The rest moved by a median of 24%, and three several-fold, mostly as the defect began in another form. At the full cutoff and with opposite finite differences, 12 hops' r²SCAN prefactors moved by 0.08 of a decade (root mean square; 20%), but the harmonic approximation itself wasn't tested. Converged again in cells eight times as large, in r²SCAN at the lower cutoff, 61 barriers moved by 0.10 eV (root mean square; 12% of their mean), and most where the defect rearranges the film widely. Nine more had saddles whose filled level lay over r²SCAN's conduction edge or within 0.3 eV of it, and at least four of those ionised. Even with their electrons kept at the defect, the nine fell by 25% on average (17% in HSE06 at those structures), and two by over 75%. At the same structures, 31 r²SCAN barriers differed in VASP by 0.05 eV (root mean square; 6%). Against the RPA at the same structures, 36 barriers of defects with H were on average 12% lower in r²SCAN, and 7 to 8% in HSE06 and DD-PBE0, while HISS's scattered by 12%. For 24 of bare vacancies, the root mean square difference was 5% in HSE06 and DD-PBE0, 10% in r²SCAN and 14% in HISS.", "lab_check": "We found no measured barrier or rate that is known to be this defect's, so these values are unchecked. Models of films' anneals and transistors' drift that were built on like calculations have missed their tests against measurements.", "cell": {"atoms": "In24 Ga24 Zn24 O96", "side_Å": 12.9, "film's_density_g/cm³": 5.75}, "site": "cell 7, site 122, an O that was chosen beside its cell's widest void", "charges": [{"charge": "0", "start": {"hydrogen_is": "H₂", "hydrogen": [{"nearest_O_Å": 2.27, "other_H_Å": 0.747, "Bader_charge_e": 0.02}, {"nearest_O_Å": 2.28, "other_H_Å": 0.747, "Bader_charge_e": -0.04}]}, "search": "33 relaxations at neighbouring places, 37 NEBs and 37 saddles", "hops": [{"hop": "H₂ moves to another place", "saddles_on_the_way": 1, "H_moves_Å": [4.12, 3.13], "film's_change": {"furthest_move": "O by 0.24 Å"}, "saddle": {"its_unstable_mode_moves_most": "H", "hydrogen": [{"nearest_O_Å": 2.15, "other_H_Å": 0.745, "Bader_charge_e": -0.09}, {"nearest_O_Å": 1.847, "other_H_Å": 0.745, "Bader_charge_e": 0.06}], "atoms_within_3.5_Å_of_the_moving_H_xyz": "H 0.00 0.00 0.00; H -0.31 0.24 -0.63; O -0.23 -1.38 1.63; O 0.08 1.81 1.48; Ga -0.29 0.25 2.40; O -0.40 0.35 -2.48; Ga 1.01 -2.37 0.77; O 1.81 -1.86 -0.80; In 1.36 -0.74 -2.48; Ga -0.07 3.15 0.20; Zn -1.87 -2.51 0.89; O -1.03 3.01 -1.29", "imaginary_wavenumber_cm⁻¹": 302}, "end": {"hydrogen_is": "H₂", "hydrogen": [{"nearest_O_Å": 2.226, "other_H_Å": 0.743, "Bader_charge_e": -0.05}, {"nearest_O_Å": 2.028, "other_H_Å": 0.743, "Bader_charge_e": 0.03}]}, "end_over_the_start_eV": {"r²SCAN": 0.29, "HSE06": 0.26, "DD-PBE0": 0.26, "HISS": 0.24, "HSE06, relaxed": 0.26}, "barrier_eV": {"r²SCAN": 0.64, "HSE06": 0.62, "DD-PBE0": 0.61, "HISS": 0.59, "HSE06, relaxed": 0.61}, "barrier's_range_across_methods": {"eV": 0.05, "percent_of_their_mean": 8}, "zero-point_change_eV": 0.03, "rates": {"100 °C": {"prefactor_THz": 1.0, "log10_of_the_rate_per_second": {"r²SCAN": 3.4, "HSE06": 3.7, "DD-PBE0": 3.8, "HISS": 4.1, "HSE06, relaxed": 3.7}, "range_in_decades": 0.7, "H's_rate_over_D's": 1.2}, "250 °C": {"prefactor_THz": 1.2, "log10_of_the_rate_per_second": {"r²SCAN": 5.9, "HSE06": 6.1, "DD-PBE0": 6.2, "HISS": 6.4, "HSE06, relaxed": 6.2}, "range_in_decades": 0.5, "H's_rate_over_D's": 1.3}, "400 °C": {"prefactor_THz": 1.3, "log10_of_the_rate_per_second": {"r²SCAN": 7.3, "HSE06": 7.5, "DD-PBE0": 7.6, "HISS": 7.7, "HSE06, relaxed": 7.5}, "range_in_decades": 0.4, "H's_rate_over_D's": 1.3}}}, {"hop": "H₂ moves to another place", "saddles_on_the_way": 1, "H_moves_Å": [4.93, 4.02], "film's_change": {"furthest_move": "O by 0.69 Å", "move_over_0.5_Å": "1 O", "bonds_broken": "2 In–O", "bonds_made": "1 Zn–O"}, "saddle": {"its_unstable_mode_moves_most": "H", "hydrogen": [{"nearest_O_Å": 2.321, "other_H_Å": 0.744, "Bader_charge_e": -0.06}, {"nearest_O_Å": 2.129, "other_H_Å": 0.744, "Bader_charge_e": 0.05}], "atoms_within_3.5_Å_of_the_moving_H_xyz": "H 0.00 0.00 0.00; H -0.30 0.61 -0.29; O 0.92 -1.01 -1.63; Ga -1.48 1.52 1.36; O 0.26 2.22 1.30; In 1.93 1.87 0.14; O -1.98 -1.46 -1.09; O -1.26 0.06 2.47; O -2.49 1.37 -0.11; In -0.33 -2.68 -1.30; Ga 0.18 -0.08 -3.03; Ga -2.66 0.21 -1.71; O -1.37 0.91 -2.85; O 2.94 -1.68 0.57; In 3.01 -0.99 -1.40", "imaginary_wavenumber_cm⁻¹": 343}, "end": {"hydrogen_is": "H₂", "hydrogen": [{"nearest_O_Å": 2.093, "other_H_Å": 0.753, "Bader_charge_e": 0.11}, {"nearest_O_Å": 2.445, "its_metals": "In at 2.27 Å (4 O)", "other_H_Å": 0.753, "Bader_charge_e": -0.11}]}, "end_over_the_start_eV": {"r²SCAN": 0.36, "HSE06": 0.29, "DD-PBE0": 0.27, "HISS": 0.19, "HSE06, relaxed": 0.29}, "barrier_eV": {"r²SCAN": 0.7, "HSE06": 0.61, "DD-PBE0": 0.58, "HISS": 0.46, "HSE06, relaxed": 0.6}, "barrier's_range_across_methods": {"eV": 0.24, "percent_of_their_mean": 40}, "zero-point_change_eV": 0.05, "rates": {"100 °C": {"prefactor_THz": 0.31, "log10_of_the_rate_per_second": {"r²SCAN": 2.1, "HSE06": 3.3, "DD-PBE0": 3.7, "HISS": 5.3, "HSE06, relaxed": 3.4}, "range_in_decades": 3.2, "H's_rate_over_D's": 1.3}, "250 °C": {"prefactor_THz": 0.4, "log10_of_the_rate_per_second": {"r²SCAN": 4.9, "HSE06": 5.8, "DD-PBE0": 6.1, "HISS": 7.2, "HSE06, relaxed": 5.8}, "range_in_decades": 2.3, "H's_rate_over_D's": 1.3}, "400 °C": {"prefactor_THz": 0.45, "log10_of_the_rate_per_second": {"r²SCAN": 6.4, "HSE06": 7.1, "DD-PBE0": 7.3, "HISS": 8.2, "HSE06, relaxed": 7.1}, "range_in_decades": 1.8, "H's_rate_over_D's": 1.4}}}, {"hop": "from H₂ to one H on metal and a hydroxyl", "saddles_on_the_way": 1, "H_moves_Å": [1.38, 1.89], "film's_change": {"furthest_move": "Ga by 0.39 Å"}, "saddle": {"its_unstable_mode_moves_most": "H", "hydrogen": [{"nearest_O_Å": 1.231, "next_O_Å": 2.53, "between_those_O_Å": 3.05, "nearest_O's_metals": "Ga at 1.94 Å (4 O), In at 2.15 Å (5 O), In at 2.42 Å (6 O)", "other_H_Å": 1.052, "Bader_charge_e": 0.41}, {"nearest_O_Å": 2.233, "its_metals": "In at 2.33 Å (5 O)", "other_H_Å": 1.052, "Bader_charge_e": -0.46}], "atoms_within_3.5_Å_of_the_moving_H_xyz": "H 0.00 0.00 0.00; H 0.06 0.33 1.00; O -0.37 -0.74 -0.92; Ga -1.29 -1.48 0.61; O 2.20 0.92 -0.86; O 0.14 -2.50 1.08; O -2.65 -0.39 1.09; In -0.96 0.24 -2.74; In 1.03 -2.71 -0.89; Zn 2.61 1.75 0.87; Ga 3.11 -0.63 -0.93; O 2.71 -1.92 0.30; O 2.47 0.19 2.25; In 0.69 0.85 3.18; O 0.17 2.26 -2.56; Ga -2.61 1.19 1.97", "imaginary_wavenumber_cm⁻¹": 1184}, "end": {"hydrogen_is": "one H on metal and a hydroxyl", "hydrogen": [{"nearest_O_Å": 0.987, "next_O_Å": 1.89, "between_those_O_Å": 2.82, "nearest_O's_metals": "Ga at 1.98 Å (4 O), In at 2.19 Å (5 O), In at 2.60 Å (6 O)", "other_H_Å": 2.353, "Bader_charge_e": 0.61}, {"nearest_O_Å": 2.545, "its_metals": "Ga at 1.73 Å (4 O), In at 2.02 Å (5 O)", "other_H_Å": 2.353, "Bader_charge_e": -0.51}]}, "end_over_the_start_eV": {"r²SCAN": -0.07, "HSE06": -0.12, "DD-PBE0": -0.11, "HISS": -0.03, "HSE06, relaxed": -0.13}, "barrier_eV": {"r²SCAN": 0.72, "HSE06": 0.73, "DD-PBE0": 0.75, "HISS": 0.88, "HSE06, relaxed": 0.74}, "barrier's_range_across_methods": {"eV": 0.17, "percent_of_their_mean": 22}, "zero-point_change_eV": -0.06, "rates": {"100 °C": {"prefactor_THz": 40.0, "log10_of_the_rate_per_second": {"r²SCAN": 3.9, "HSE06": 3.7, "DD-PBE0": 3.4, "HISS": 1.7, "HSE06, relaxed": 3.7}, "range_in_decades": 2.2, "H's_rate_over_D's": 5.0}, "250 °C": {"prefactor_THz": 10.0, "log10_of_the_rate_per_second": {"r²SCAN": 6.1, "HSE06": 6.0, "DD-PBE0": 5.7, "HISS": 4.5, "HSE06, relaxed": 5.9}, "range_in_decades": 1.6, "H's_rate_over_D's": 3.1}, "400 °C": {"prefactor_THz": 5.2, "log10_of_the_rate_per_second": {"r²SCAN": 7.3, "HSE06": 7.2, "DD-PBE0": 7.1, "HISS": 6.1, "HSE06, relaxed": 7.2}, "range_in_decades": 1.2, "H's_rate_over_D's": 2.6}}}]}], "note_on_the_runs": "A run of rough relaxations has up to four, with the time of all and the steps of the longest.", "run_times": ["rough r²SCAN relaxations of a search, in our DFT code, 9 runs (170 atoms): 100 to 528 s each on 8 vCPUs (AMD EPYC).", "rough r²SCAN bands, with their saddles and descents, in our DFT code, 37 runs (170 atoms): 98 to 2,244 s each on 8 vCPUs (AMD EPYC, Intel Xeon).", "r²SCAN saddle search and single point, in our DFT code, 3 runs (170 atoms): 347 to 386 s each on 8 vCPUs (AMD EPYC).", "single points in HSE06, DD-PBE0, HISS, with the search for lower states, in our DFT code, 6 runs (170 atoms): 44 to 55 s each on one H200.", "HSE06 saddle search and single point, in our DFT code, 3 runs (170 atoms): 27 to 30 s each on one H200.", "r²SCAN relaxation and single point, in our DFT code, 3 runs (170 atoms): 188 to 248 s each on 8 vCPUs (AMD EPYC).", "HSE06 relaxation and single point, in our DFT code, 3 runs (170 atoms): 24 to 31 s each on one H200.", "the whole cell's rough r²SCAN force constants, by finite differences, in our DFT code, 4 runs (170 atoms): 191 to 200 s each on one H200."]}